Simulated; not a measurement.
{"property": "how strain changes a point defect's energies", "host": "diamond", "formula": "C", "defect": "an interstitial O", "symbol": "O_i", "method": "Plane-wave PAW DFT, in a supercell of 256 sites with one k-point away from Γ, Gaussian smearing of 0.01 eV and no symmetry, at 0 K and without vibrations, dispersion or spin–orbit coupling. Each charge starts from its own lowest site, structure and spin, which a search of many sites, rebonded shapes and random moves had found in r²SCAN and HSE06, without strain. HSE06 relaxed the atoms to 0.005 eV/Å without strain, and to 0.01 at each strain of the series. DD-r²SCAN and r²SCAN each moved the atoms again, without strain. Each method has its own lattice and elastic constants, and its cutoff's middle is 510 eV in HSE06, 570 eV in DD-r²SCAN and 570 eV in r²SCAN. DD-r²SCAN is a dielectric-dependent global hybrid on r²SCAN, whose 17.3% of exact exchange is the inverse of r²SCAN's optical permittivity. G₀W₀ gives only the slope of the host's gap, on r²SCAN's orbitals and lattice and among 6×6×6 k-points. Each relaxed cell was searched for lower electronic states. A strained one starts from the unstrained structure and magnetic order, so another form may come lower under strain. Dipoles come from the stress less the perfect supercell's, averaged over the defect's own symmetry.", "known_error": "Against measurements, and as a share of their mean size, HSE06 missed the volumes of 12 dopants in Si, Ge, GaAs and diamond by 20% on average, the pressure shifts of 16 levels in Si, Ge, GaAs and InP by 19%, and the traceless dipoles of 6 defects in Si and diamond by 26%, with every clear sign right. Most of those levels' shifts are largely the band's own. No other host was checked, and so no oxide or nitride.", "definitions": "Strain and stress are positive in tension. The conventional cell's a lies along x and its b in the plane of x and y, and tensors are listed as xx, yy, zz, yz, xz and xy. The elastic dipole is minus the formation energy's slope in the strain, with the atoms' chemical potentials fixed. The relaxation volume is that energy's slope in the pressure, where 1 Å³ is 6.24 meV/GPa. It's the crystal's change of volume at a fixed number of sites. An atom's listed neighbours are only its nearest, and may leave out bonds that are over about a tenth longer. Under biaxial strain the crystal is a film on the named plane with a free face, and under uniaxial stress a bar along the named direction with free sides, both by linear elasticity. Slopes are for the printed orientation under each equivalent plane or direction. The series takes at each sign the one that lowers the energy most, as if the defect could turn.", "notes": [], "host_crystal": {"space_group": "Fd-3m", "a_b_c_Å": {"HSE06": [3.546, 3.546, 3.546], "DD-r²SCAN": [3.546, 3.546, 3.546], "r²SCAN": [3.56, 3.56, 3.56]}, "volume_per_atom_Å3": {"HSE06": 5.57, "DD-r²SCAN": 5.57, "r²SCAN": 5.64}, "bulk_modulus_GPa": {"HSE06": 470, "DD-r²SCAN": 471, "r²SCAN": 451}, "elastic_constants_in_HSE06_GPa": {"C11": 1138, "C12": 137, "C44": 609}, "band_gap_eV": {"HSE06": 5.33, "DD-r²SCAN": 5.62, "r²SCAN": 4.36}, "gap_under_pressure_meV_per_GPa": {"HSE06": 5.3, "DD-r²SCAN": 5.5, "r²SCAN": 5.2, "G₀W₀": 6.2}}, "states": [{"charge": 0, "net_spin_μB": 0, "structure_in_HSE06": {"point_group_within_0.04_Å": "2", "in_words": "One O lies between the sites, with 2 C at 1.26 Å. One C has 1 O at 1.26 Å and 3 C at 1.48 to 1.53 Å, and lies 0.42 Å from a site of C, which in the perfect crystal has 4 neighbours at a mean 1.53 Å. The host's other largest moves are C by 0.41 Å.", "nearest_atoms_Å": ["C -0.50 -0.34 0.18", "O 0.50 0.34 -0.18", "C 0.86 1.03 -1.18", "C -1.21 -1.05 -0.91", "C -1.25 0.72 0.92", "C 0.55 -1.14 0.97"]}, "Bader_charges_and_volumes_in_HSE06": "O -1.40 e and 6.5 Å³; C +0.61 e and 4.3 Å³", "elastic_dipole_eV": {"HSE06": [28.2, 28.3, 28.2, -20.3, -17.9, 20.3], "DD-r²SCAN": [28.6, 28.8, 28.6, -20.7, -18.3, 20.7], "r²SCAN": [28.2, 28.3, 28.2, -20.2, -17.8, 20.2]}, "relaxation_volume_Å3": {"HSE06": 9.6, "DD-r²SCAN": 9.8, "r²SCAN": 10.0}, "slopes_of_the_formation_energy": {"meV_per_%_of_biaxial_strain": {"(0 0 1), (1 0 0)": {"HSE06": -498, "DD-r²SCAN": -511, "r²SCAN": -504}, "(0 1 0)": {"HSE06": -496, "DD-r²SCAN": -509, "r²SCAN": -502}}, "meV_per_%_of_strain_under_uniaxial_stress": {"[1 1 0], [0 1 -1]": {"HSE06": -451, "DD-r²SCAN": -462, "r²SCAN": -453}, "[1 -1 0], [0 1 1]": {"HSE06": -42, "DD-r²SCAN": -44, "r²SCAN": -44}, "[1 0 -1]": {"HSE06": -426, "DD-r²SCAN": -437, "r²SCAN": -428}, "[1 0 1]": {"HSE06": -65, "DD-r²SCAN": -67, "r²SCAN": -68}}}}], "agreement_of_the_methods": "Each of the defect's volumes and slopes has 3 methods. Of the 7 that aren't close to zero, they agree on every sign, and their range is a median 3% of the largest size.", "series_in_HSE06": {"hydrostatic_pressure": {"volume_change_%": [-1.5, 0.0, 1.5], "pressure_GPa": [7.27, 0.0, -6.85], "band_gap_eV": [5.366, 5.328, 5.291], "charge_0": {"change_in_formation_energy_meV": [429, 0, -418], "mean_distance_from_O_to_its_2_nearest_C_Å": [1.259, 1.262, 1.265]}}, "biaxial_strain_on_(0 0 1)_unless_another_is_named": {"strain_%": [-2.0, -1.0, 0.0, 1.0, 2.0], "stress_GPa": [-26.73, -12.88, 0.0, 11.97, 23.08], "volume_change_per_unit_strain": 1.76, "band_gap_eV": [5.069, 5.2, 5.328, 4.952, 4.591], "charge_0": {"plane": ["(0 1 0)", "(0 1 0)", null, "(0 0 1)", "(0 0 1)"], "change_in_formation_energy_meV": [1025, 504, 0, -490, -965], "mean_distance_from_O_to_its_2_nearest_C_Å": [1.255, 1.259, 1.262, 1.266, 1.27]}}, "uniaxial_stress_along_[1 1 0]_unless_another_is_named": {"strain_%": [-1.0, 0.0, 1.0], "stress_GPa": [-12.67, 0.0, 11.93], "volume_change_per_unit_strain": 0.87, "band_gap_eV": [5.247, 5.328, 5.13], "charge_0": {"direction": ["[1 -1 0]", null, "[1 1 0]"], "change_in_formation_energy_meV": [39, 0, -445], "mean_distance_from_O_to_its_2_nearest_C_Å": [1.262, 1.262, 1.265]}}}, "run_times": ["HSE06 relaxation and search for lower states of the perfect supercell, in the DFT code (256 atoms): 982 s on 8 vCPUs (AMD EPYC).", "HSE06 relaxation and search for lower states, in the DFT code (257 atoms): 26 s on one H200.", "HSE06 relaxations and searches for lower states under strain of the perfect supercell, in the DFT code, 4 runs (256 atoms): 34 to 77 s each on one H200.", "HSE06 relaxations and searches for lower states under strain of the perfect supercell, in the DFT code (256 atoms): 67 s on one H100.", "HSE06 relaxations and searches for lower states under strain, in the DFT code (257 atoms): 146 s on one H200.", "DD-r²SCAN relaxation and search for lower states of the perfect supercell, in the DFT code (256 atoms): 31 s on one H200.", "DD-r²SCAN relaxation and search for lower states, in the DFT code (257 atoms): 42 s on one H200.", "r²SCAN relaxation and search for lower states of the perfect supercell, in the DFT code (256 atoms): 198 s on 8 vCPUs (AMD EPYC).", "r²SCAN relaxation and search for lower states, in the DFT code (257 atoms): 159 s on 8 vCPUs (AMD EPYC)."]}